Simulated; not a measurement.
{"property": "segregation of a dopant, solute or vacancy to a planar fault", "host": "ZnS", "host_structure": "zinc-blende", "fault": "intrinsic stacking fault on (1 1 1)", "guest": "Hg on a site of Zn, neutral", "series": ["Guests on sites of Zn at the intrinsic stacking fault on (1 1 1) in zinc-blende ZnS"], "definition": "A segregation energy is that of the cell with the guest at a site, less that with it at the reference, 12.1 Å from the fault's middle. A negative one means that the fault binds the guest. The record is for this charge alone, which needn't be the stable one.", "method": "r²SCAN, with plane waves and PAW, in a fixed periodic cell of 192 sites, in which the faults lie 25 Å apart and the guest 13.2 Å from its images. The learned potential PET-MAD, which knows no charge, relaxed 24 starts, with the guest or its neighbours pushed off each site. r²SCAN relaxed every atom, from each ideal site, shaken and without symmetry. The plane waves faded out smoothly about a cutoff of 390 eV, with Gaussian smearing of 0.01 eV, and energies are taken to zero width. The k-mesh was 2×2×1, shifted off Γ. The DFT code's search for lower electronic states ran on each final structure, and included magnetic ones. HSE06 and PBEsol repeated the main sites as single points on r²SCAN's structures, at 330 and 330 eV. The structures were scaled by 0.994 for PBEsol, which brings the pure host to that functional's own volume. There is no spin–orbit coupling, and no vibration or temperature. Neighbours are listed out to 2.85 Å, or to 1.22 times the nearest one's distance if that is more.", "known_errors": "No segregation energy has been checked against a measurement. Wider or longer cells moved ten guests' energies by 0.003 eV (3%) on average, and at most by 0.019. A search with about three times the starts, and harder shakes, changed one of 32 cases drawn at random by over 0.01 eV: an interstitial H, by 0.08. None of those guests had a lone pair.", "segregation_energy_on_the_site_nearest_the_fault's_middle_eV": {"r2SCAN": -0.01, "HSE06": -0.003, "PBEsol": -0.009}, "agreement": "Every method is within 0.01 of zero.", "lowest_site_near_the_fault": {"height_ang": -2.73, "segregation_energy_eV": {"r2SCAN": -0.011, "HSE06": -0.008, "PBEsol": -0.011}}, "sites": [{"height_ang": 0.39, "segregation_energy_eV": {"r2SCAN": -0.01, "HSE06": -0.003, "PBEsol": -0.009}, "r2SCAN": {"without_the_guest": {"stacking": "hexagonal", "neighbours_ang": "4 S at 2.337", "bader_charge_e": 0.98}, "neighbours_ang": "1 S at 2.510, 3 S at 2.524", "move_off_the_site_ang": 0.03, "bader_charge_e": 0.59, "gap_on_a_mesh_that_misses_the_band_edges_eV": 3.22}}, {"height_ang": -2.73, "segregation_energy_eV": {"r2SCAN": -0.011, "HSE06": -0.008, "PBEsol": -0.011}, "r2SCAN": {"without_the_guest": {"stacking": "hexagonal", "neighbours_ang": "4 S at 2.337", "bader_charge_e": 0.97}, "neighbours_ang": "4 S at 2.519", "move_off_the_site_ang": 0.0, "bader_charge_e": 0.58, "gap_on_a_mesh_that_misses_the_band_edges_eV": 3.22}}, {"height_ang": 3.51, "segregation_energy_eV": {"r2SCAN": 0.004}, "r2SCAN": {"without_the_guest": {"stacking": "cubic", "neighbours_ang": "4 S at 2.334", "bader_charge_e": 0.97}, "neighbours_ang": "1 S at 2.510, 3 S at 2.523", "move_off_the_site_ang": 0.02, "bader_charge_e": 0.59, "gap_on_a_mesh_that_misses_the_band_edges_eV": 3.22}}, {"height_ang": -5.85, "segregation_energy_eV": {"r2SCAN": 0.002}, "r2SCAN": {"without_the_guest": {"stacking": "cubic", "neighbours_ang": "4 S at 2.334", "bader_charge_e": 0.97}, "neighbours_ang": "4 S at 2.518", "move_off_the_site_ang": 0.01, "bader_charge_e": 0.58, "gap_on_a_mesh_that_misses_the_band_edges_eV": 3.2}}, {"height_ang": 9.73, "segregation_energy_eV": {"r2SCAN": 0.0}, "r2SCAN": {"without_the_guest": {"stacking": "cubic", "neighbours_ang": "4 S at 2.334", "bader_charge_e": 0.97}, "neighbours_ang": "4 S at 2.518", "move_off_the_site_ang": 0.0, "bader_charge_e": 0.58, "gap_on_a_mesh_that_misses_the_band_edges_eV": 3.2}}, {"height_ang": -12.07, "role": "the reference", "stands_at_eV": 0.0, "r2SCAN": {"without_the_guest": {"stacking": "cubic", "neighbours_ang": "4 S at 2.334", "bader_charge_e": 0.97}, "neighbours_ang": "4 S at 2.518", "move_off_the_site_ang": 0.0, "bader_charge_e": 0.58, "gap_on_a_mesh_that_misses_the_band_edges_eV": 3.21}}], "change_in_the_fault's_energy_for_each_percent_of_those_sites_mJ_per_m2": {"about": "It's an estimate for dilute guests spread at random, with no segregation. One part sums the energies on the 4 atomic planes of Zn nearest the fault, and is uncertain by about 0.3, from the reference alone. The other is from the fault's own stress, as each per cent changes the lattice by +0.095%, taken as alike along all axes.", "r2SCAN": 0.0, "its_parts": {"from_the_sites": -0.2, "from_the_lattice": 0.2}}, "relaxation_volume_at_the_reference_from_the_cell's_pressure_r2SCAN_ang3": 11.1, "clean_fault_r2SCAN": {"energy_mJ_per_m2": 12.4, "expansion_along_the_normal_ang": 0.019, "volume_for_each_site_ang3": 19.59}, "perfect_crystal_r2SCAN": {"space_group": "F-43m (216)", "unstrained_cell_to_which_the_indices_refer": {"a_ang": 5.39, "b_ang": 5.39, "c_ang": 5.39, "alpha": 90.0, "beta": 90.0, "gamma": 90.0}, "bulk_modulus_at_fixed_shape_and_sites_GPa": 79, "unstrained_gap_eV": 2.71}, "structures_r2SCAN": {"about": "The atoms are those nearest the guest, in Å from it, with z along the fault's normal.", "cell_ang": [[11.435, -6.602, 0.0], [0.0, 13.203, 0.0], [0.0, 0.0, 24.915]], "at_a_height_of_0.39_ang": ["Hg 0.000 0.000 0.000", "S 0.000 0.000 2.510", "S -2.051 -1.184 -0.873", "S 0.000 2.368 -0.873", "S 2.051 -1.184 -0.873", "Zn -1.937 -1.118 3.136", "Zn 0.000 2.236 3.136", "Zn 1.936 -1.118 3.136", "Zn 1.926 3.341 -0.025", "Zn 3.856 -0.003 -0.025", "Zn -1.931 -3.338 -0.025", "Zn 1.930 -3.338 -0.025", "Zn -3.856 -0.003 -0.025", "Zn -1.926 3.341 -0.025", "Zn -1.928 -1.113 -3.194", "Zn 0.000 2.225 -3.194", "Zn 1.927 -1.113 -3.194", "S 0.000 0.000 -3.919"], "at_the_reference": ["Hg 0.000 0.000 0.000", "S 2.054 1.186 -0.846", "S 0.000 -2.371 -0.846", "S -2.054 1.186 -0.846", "S 0.000 0.000 2.519", "Zn 3.857 0.000 -0.002", "Zn -1.929 -3.340 -0.002", "Zn 1.929 -3.340 -0.002", "Zn -3.857 0.000 -0.002", "Zn -1.928 3.341 -0.002", "Zn 1.929 3.341 -0.002", "Zn -1.933 -1.116 3.152", "Zn 1.934 -1.116 3.152", "Zn 0.000 2.233 3.152", "Zn 1.930 1.114 -3.163", "Zn 0.000 -2.228 -3.163", "Zn -1.929 1.114 -3.163"]}, "run_times": ["r²SCAN relaxation of the perfect crystal, in the DFT code (2 atoms): 7 s on 8 vCPUs (AMD EPYC).", "r²SCAN relaxation of a fault, with single points of it and of the perfect crystal, in the DFT code (16 atoms): 29 s on 16 vCPUs (AMD EPYC).", "a search of a guest's sites and forms on the learned potential PET-MAD (192 atoms): 85 s on 16 vCPUs (Intel Xeon).", "r²SCAN runs of the wide cell without a guest, in the DFT code, 2 runs (192 atoms): 31 to 81 s each on 16 vCPUs (AMD EPYC, AMD EPYC 9755).", "r²SCAN relaxation and single point of a guest at one site, in the DFT code, 6 runs (192 atoms): 386 to 523 s each on 16 vCPUs (AMD EPYC 9755, Intel Xeon 6975P-C).", "HSE06 single points on r²SCAN's structures, in the DFT code (192 atoms): 51 s on one H100.", "PBEsol search for the perfect crystal's volume, in the DFT code (2 atoms): 4 s on 8 vCPUs (AMD EPYC).", "PBEsol single points on r²SCAN's structures, in the DFT code, 3 runs (192 atoms): 137 to 165 s each on 16 vCPUs (AMD EPYC 9755, Intel Xeon 6975P-C)."]}